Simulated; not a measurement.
{"series": "Adsorption of NH3 on monoclinic ZrO₂(-111)", "what_changes": "how the surface is ended", "about": "These values are gathered from the members' own records, and the series may have further members that aren't given here. A pair of members is compared in the methods that have both. The methods disagree on it if two put it in opposite orders, each by more than any stated margin, and it's otherwise too close to tell if one is within that margin. Signs are counted likewise. A percentage is null where the mean size is within the margin. Agreement between methods doesn't show that they're right.", "quantities": [{"quantity": "adsorption energy, in eV", "methods_and_checks": ["Plane-wave PAW DFT, with one adsorbate in a periodic slab's cell. A learned potential proposed the poses, r²SCAN+rVV10 relaxed the best, and the other functionals took its lowest structure, which they relaxed again on metals and left as it was elsewhere, so another form may be lower in them. Each value is for the lowest structure found in which the adsorbate stays whole, counted from the clean slab and the free adsorbate, and is negative for binding. A member that reacted in every start, or in effect in its lowest structure, is missing. Reactions weren't searched for and no barrier was calculated, so a member with no remark on a lower product may be only metastable too. Members can also differ in their cell, as each one's coverage shows, and unlike surfaces in their slab's thickness and in how fully they're ended."], "members": [{"member": "bare monoclinic ZrO₂(-111)", "note": "0.8 per nm²; N bonded to the surface's Zr at 2.38 Å, hydrogen-bonded", "r²SCAN+rVV10": -1.32, "rev-vdW-DF2": -1.21, "RPBE-D3": -1.13, "HSE06-D3": -1.3, "ωB97M-V": -1.34}, {"member": "fluorinated monoclinic ZrO₂(-111), with 18.0 F per nm²", "note": "0.8 per nm²; N bonded to the surface's Zr at 2.39 Å, hydrogen-bonded, with 1 Zr–F bond of the slab opened; counted from a metastable form of the clean slab; its class is unchecked against measurements", "r²SCAN+rVV10": -1.35, "rev-vdW-DF2": -1.2, "RPBE-D3": -1.07, "HSE06-D3": -1.39, "ωB97M-V": -1.37}, {"member": "hydroxylated monoclinic ZrO₂(-111), with 4.5 bridging OH per nm²", "note": "0.8 per nm²; N bonded to the surface's Zr at 2.40 Å, hydrogen-bonded, with 1 Zr–O bond of the slab opened; its class is unchecked against measurements", "r²SCAN+rVV10": -1.26, "rev-vdW-DF2": -1.18, "RPBE-D3": -1.2, "HSE06-D3": -1.32, "ωB97M-V": -1.26}, {"member": "hydroxylated monoclinic ZrO₂(-111), with 2.3 terminal OH, 2.3 bridging OH and 2.3 H₂O per nm²", "note": "0.8 per nm²; N bonded to the surface's Zr at 2.40 Å; its class is unchecked against measurements", "r²SCAN+rVV10": -1.16, "rev-vdW-DF2": -1.03, "RPBE-D3": -1.0, "HSE06-D3": -1.14, "ωB97M-V": -1.16}], "agreement": {"margin": 0.05, "all methods": {"on_each_member's_sign": {"agree": 4, "disagree": 0}, "on_each_pair's_order": {"agree": 3, "disagree": 3}}, "rev-vdW-DF2 against r²SCAN+rVV10": {"on_each_member's_sign": {"agree": 4, "disagree": 0}, "on_each_pair's_order": {"agree": 3, "disagree": 0, "too_close_to_tell": 3}, "mean_difference": 0.118, "mean_absolute_difference_as_percent_of_the_mean_size": 9.2, "mean_absolute_difference_in_changes_between_members_as_percent_of_their_mean_size": 36.5}, "RPBE-D3 against r²SCAN+rVV10": {"on_each_member's_sign": {"agree": 4, "disagree": 0}, "on_each_pair's_order": {"agree": 3, "disagree": 2, "too_close_to_tell": 1}, "mean_difference": 0.173, "mean_absolute_difference_as_percent_of_the_mean_size": 13.6, "mean_absolute_difference_in_changes_between_members_as_percent_of_their_mean_size": 109.5}, "HSE06-D3 against r²SCAN+rVV10": {"on_each_member's_sign": {"agree": 4, "disagree": 0}, "on_each_pair's_order": {"agree": 4, "disagree": 0, "too_close_to_tell": 2}, "mean_difference": -0.015, "mean_absolute_difference_as_percent_of_the_mean_size": 2.8, "mean_absolute_difference_in_changes_between_members_as_percent_of_their_mean_size": 47.6}, "ωB97M-V against r²SCAN+rVV10": {"on_each_member's_sign": {"agree": 4, "disagree": 0}, "on_each_pair's_order": {"agree": 5, "disagree": 0, "too_close_to_tell": 1}, "mean_difference": -0.01, "mean_absolute_difference_as_percent_of_the_mean_size": 0.8, "mean_absolute_difference_in_changes_between_members_as_percent_of_their_mean_size": 12.7}}}]}